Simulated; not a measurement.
{"series": "Clusters of 5 Bi atoms", "what_changes": "the substrate", "about": "These values are gathered from the members' own records, and the series may have further members that aren't given here. A pair of members is compared in the methods that have both. The methods disagree on it if two put it in opposite orders, each by more than any stated margin, and it's otherwise too close to tell if one is within that margin. Signs are counted likewise. A percentage is null where the mean size is within the margin. Agreement between methods doesn't show that they're right.", "quantities": [{"quantity": "heaped less flat, for the whole cluster (positive if flat is lower), in eV", "methods_and_checks": ["Slab DFT in our DFT code, on the lowest flat and heaped clusters that a search with learned potentials and DFT found. Each semilocal method relaxed those, and any hybrid's or VASP's values are single points. A positive binding is a gain. One that breaks or much stretches a bond of the slab counts as reacted, and is used only where no other was found, or where most clusters react. A cluster is heaped if an atom sits on top of others, or stands over 1.2 Å above one and clearly further from the slab, so an upright one counts. Any other is called flat, and can be tilted, puckered or even three-dimensional. Either may be a saddle. This method missed our own marks against measurements. In r²SCAN+rVV10, dimers' binding on metals had a median error of 47% (0.09 eV; always guessing the measured median gives 34%), too strong in 6 of 14, with the right sign in 10 of 11 changes over 0.1 eV. Lone atoms' binding, nearly all on metals, had a median error of 26% (0.53 eV; always guessing the measured median gives 15%), too strong in 21 of 26, with the right sign in 48 of 62 changes over 0.1 eV. Whether the flat cluster of six is the lower gave the observed wetting in 50 of 59 pairs, and wrongly said 'wets' in 9 and 'does not wet' in 0, while guessing that metals alone are wetted gets 50. No nitride, silica or passivated face was among these. The search can miss a form's lowest cluster, and the slab, its mesh or a sheet's cell can be too small. A search of twice the effort from another seed, on 25 random pairs whose surface mostly stays intact, ended over 0.1 eV lower for 8 of 129 structures and as much higher for 1 (by at most 1.2 eV, or 11% of that one's binding against free atoms). It found 6 forms that the first hadn't, and missed 3. With a denser mesh (and a metal one layer thicker) or a wider sheet, the binding per atom of 12 clusters of four against free atoms moved by at most 0.09 eV (2%). Heaped less flat moved by at most 0.11 eV (10% of its mean size), but for one case whose new search missed the lowest heap, by 2.0 eV."], "members": [{"member": "Ag(111)", "r²SCAN+rVV10": 0.94, "RPBE": 0.6, "PBEsol": 0.86}, {"member": "Al(111)", "r²SCAN+rVV10": 0.47, "RPBE": 0.42, "PBEsol": 0.53}, {"member": "Ir(111)", "note": "Its own record lists doubts.", "r²SCAN+rVV10": 3.36, "RPBE": 2.67, "PBEsol": 2.96}, {"member": "Mo(110), with half a layer of O in threefold hollows (2×1)", "note": "Its flat form's atoms differ in height by 1.1 Å, so that form isn't a level layer. Its own record lists doubts.", "r²SCAN+rVV10": 0.14, "PBEsol": 0.2}, {"member": "Pt(111)", "note": "Its own record lists doubts.", "r²SCAN+rVV10": 2.47, "RPBE": 1.85, "PBEsol": 2.14}, {"member": "Rh(111)", "note": "Its own record lists doubts.", "PBEsol": 2.92, "r²SCAN+rVV10": 3.15, "RPBE": 2.55}, {"member": "Ru(0001), with a full layer of H in fcc hollows", "note": "Its own record lists doubts.", "r²SCAN+rVV10": 0.88, "RPBE": 0.28, "PBEsol": 0.82}, {"member": "Ru(0001), with a quarter layer of O in hcp hollows (2×2)", "note": "Its own record lists doubts.", "r²SCAN+rVV10": 1.57, "RPBE": 1.07, "PBEsol": 1.53}, {"member": "Si(100)-(2×1), with one H on each dimer atom", "note": "Its flat form's atoms differ in height by 2.1 Å, so that form isn't a level layer. Its own record lists doubts.", "r²SCAN+rVV10": -1.07, "PBEsol": -1.07, "rev-vdW-DF2": -0.96}, {"member": "Si(111), with one CH₃ on each top Si atom", "note": "A cluster on top may be only metastable, and bindings can't be compared between metals here.", "r²SCAN+rVV10": -0.99, "PBEsol": -1.04, "rev-vdW-DF2": -0.83}, {"member": "Si(111), with one H on each top Si atom", "note": "Its own record lists doubts.", "r²SCAN+rVV10": -1.06, "PBEsol": -1.14, "rev-vdW-DF2": -0.94}, {"member": "Ta(110)", "note": "Its own record lists doubts.", "r²SCAN+rVV10": 5.32, "RPBE": 4.52, "PBEsol": 4.99}, {"member": "W(110), with half a layer of O in threefold hollows (2×1)", "note": "Its flat form's atoms differ in height by 1.2 Å, so that form isn't a level layer. Its own record lists doubts.", "r²SCAN+rVV10": 0.08, "PBEsol": 0.1}, {"member": "bare CoSi₂(111), ending in a Si–Co–Si trilayer", "note": "Its own record lists doubts.", "r²SCAN+rVV10": 0.61, "RPBE": 0.28}, {"member": "bare GaAs(110)", "note": "Its flat form's atoms differ in height by 1.0 Å, so that form isn't a level layer.", "r²SCAN+rVV10": -0.07, "PBEsol": -0.16, "rev-vdW-DF2": -0.17}, {"member": "bare Ge(100), with buckled dimers (p(2×2))", "note": "In rev-vdW-DF2 its lone adatom is another, from a wider search. Its own record lists doubts.", "r²SCAN+rVV10": 0.31, "PBEsol": 0.33, "rev-vdW-DF2": 0.3}, {"member": "bare InP(110)", "note": "Its own record lists doubts.", "r²SCAN+rVV10": 0.01, "PBEsol": 0.01, "rev-vdW-DF2": 0.08}, {"member": "bare MgO(100)", "note": "Its flat form's atoms differ in height by 0.9 Å, so that form isn't a level layer.", "r²SCAN+rVV10": -0.68, "PBEsol": -0.76, "rev-vdW-DF2": -0.65}, {"member": "bare RuO₂(110)", "note": "Its own record lists doubts.", "PBEsol": 0.47, "r²SCAN+rVV10": 0.62, "RPBE": 0.18}, {"member": "bare Si(100), with buckled dimers (p(2×2))", "note": "In PBEsol its lone adatom is another, from a wider search. Its own record lists doubts.", "r²SCAN+rVV10": 0.88, "PBEsol": 0.83, "rev-vdW-DF2": 0.86}, {"member": "bare TaC(100)", "r²SCAN+rVV10": 0.03, "RPBE": -0.23, "PBEsol": -0.26}, {"member": "bare TiC(100)", "note": "Its own record lists doubts.", "r²SCAN+rVV10": 1.16, "RPBE": 0.93, "PBEsol": 1.19}, {"member": "bare ZrN(100)", "note": "Its flat form's atoms differ in height by 0.9 Å, so that form isn't a level layer. Its own record lists doubts.", "r²SCAN+rVV10": 0.3, "RPBE": 0.23, "PBEsol": -0.12}, {"member": "bare cubic TaN(100), distorted", "note": "In RPBE its lone adatom is another, from a wider search. Its own record lists doubts.", "PBEsol": 0.63, "r²SCAN+rVV10": 0.71, "RPBE": 0.68}, {"member": "bare monoclinic HfO₂(-111)", "note": "In PBEsol its lone adatom is another, from a wider search.", "r²SCAN+rVV10": -0.39, "PBEsol": -0.65, "rev-vdW-DF2": -0.46}, {"member": "bare rutile TiO₂(110)", "r²SCAN+rVV10": -1.01, "PBEsol": -1.28, "rev-vdW-DF2": -1.07}, {"member": "bare α-Al₂O₃(0001)", "note": "Its flat form's atoms differ in height by 1.1 Å, so that form isn't a level layer.", "r²SCAN+rVV10": -0.04, "PBEsol": -0.24, "rev-vdW-DF2": -0.04}, {"member": "bare β-Si₃N₄(0001)", "r²SCAN+rVV10": 0.47, "PBEsol": 0.5, "rev-vdW-DF2": 0.48}, {"member": "graphene", "note": "Its own record lists doubts.", "r²SCAN+rVV10": -0.92, "PBEsol": -1.11, "rev-vdW-DF2": -0.82}, {"member": "hydroxylated monoclinic HfO₂(-111), with 2.3 terminal OH and 2.3 bridging OH per nm²", "note": "Its flat form's atoms differ in height by 0.9 Å, so that form isn't a level layer.", "r²SCAN+rVV10": -1.41, "PBEsol": -1.54, "rev-vdW-DF2": -1.35}, {"member": "hydroxylated α-Al₂O₃(0001), with 15.3 bridging OH per nm²", "note": "Its flat form's atoms differ in height by 0.8 Å, so that form isn't a level layer.", "r²SCAN+rVV10": -0.86, "rev-vdW-DF2": -0.77}, {"member": "monolayer 1T-PtSe₂", "note": "Its own record lists doubts.", "r²SCAN+rVV10": -1.09, "PBEsol": -1.03, "rev-vdW-DF2": -0.9}, {"member": "monolayer 1T-SnS₂", "note": "Its own record lists doubts.", "r²SCAN+rVV10": -1.58, "PBEsol": -1.52, "rev-vdW-DF2": -1.38}, {"member": "monolayer MoS₂", "note": "Its own record lists doubts.", "r²SCAN+rVV10": -0.92, "PBEsol": -1.11, "rev-vdW-DF2": -0.87}, {"member": "monolayer MoTe₂", "note": "Its own record lists doubts.", "r²SCAN+rVV10": -0.99, "PBEsol": -1.06, "rev-vdW-DF2": -0.89}, {"member": "monolayer WS₂", "note": "Its own record lists doubts.", "r²SCAN+rVV10": -1.03, "PBEsol": -1.18, "rev-vdW-DF2": -0.93}, {"member": "monolayer h-BN", "note": "Its own record lists doubts.", "r²SCAN+rVV10": -0.92, "PBEsol": -1.11, "rev-vdW-DF2": -0.83}, {"member": "β-Si₃N₄(10-10) with 4.5 NH₂ and 4.5 NH per nm²", "r²SCAN+rVV10": -1.25, "PBEsol": -1.16, "rev-vdW-DF2": -1.1}], "agreement": {"margin": 0.05, "PBEsol against r²SCAN+rVV10": {"on_each_member's_sign": {"agree": 32, "disagree": 1, "too_close_to_tell": 3}, "on_each_pair's_order": {"agree": 568, "disagree": 15, "too_close_to_tell": 47}, "mean_difference": -0.111, "mean_absolute_difference_as_percent_of_the_mean_size": 12.6, "mean_absolute_difference_in_changes_between_members_as_percent_of_their_mean_size": 10.1}, "rev-vdW-DF2 against r²SCAN+rVV10": {"on_each_member's_sign": {"agree": 20, "disagree": 0, "too_close_to_tell": 2}, "on_each_pair's_order": {"agree": 201, "disagree": 2, "too_close_to_tell": 28}, "mean_difference": 0.0623, "mean_absolute_difference_as_percent_of_the_mean_size": 10.5, "mean_absolute_difference_in_changes_between_members_as_percent_of_their_mean_size": 13.5}, "RPBE against r²SCAN+rVV10": {"on_each_member's_sign": {"agree": 13, "disagree": 0, "too_close_to_tell": 1}, "on_each_pair's_order": {"agree": 81, "disagree": 5, "too_close_to_tell": 5}, "mean_difference": -0.397, "mean_absolute_difference_as_percent_of_the_mean_size": 25.8, "mean_absolute_difference_in_changes_between_members_as_percent_of_their_mean_size": 18.5}}}, {"quantity": "binding per atom, against lone adatoms, in eV", "methods_and_checks": ["Slab DFT in our DFT code, on the lowest flat and heaped clusters that a search with learned potentials and DFT found. Each semilocal method relaxed those, and any hybrid's or VASP's values are single points. A positive binding is a gain. One that breaks or much stretches a bond of the slab counts as reacted, and is used only where no other was found, or where most clusters react. A cluster is heaped if an atom sits on top of others, or stands over 1.2 Å above one and clearly further from the slab, so an upright one counts. Any other is called flat, and can be tilted, puckered or even three-dimensional. Either may be a saddle. This method missed our own marks against measurements. In r²SCAN+rVV10, dimers' binding on metals had a median error of 47% (0.09 eV; always guessing the measured median gives 34%), too strong in 6 of 14, with the right sign in 10 of 11 changes over 0.1 eV. Lone atoms' binding, nearly all on metals, had a median error of 26% (0.53 eV; always guessing the measured median gives 15%), too strong in 21 of 26, with the right sign in 48 of 62 changes over 0.1 eV. Whether the flat cluster of six is the lower gave the observed wetting in 50 of 59 pairs, and wrongly said 'wets' in 9 and 'does not wet' in 0, while guessing that metals alone are wetted gets 50. No nitride, silica or passivated face was among these. The search can miss a form's lowest cluster, and the slab, its mesh or a sheet's cell can be too small. A search of twice the effort from another seed, on 25 random pairs whose surface mostly stays intact, ended over 0.1 eV lower for 8 of 129 structures and as much higher for 1 (by at most 1.2 eV, or 11% of that one's binding against free atoms). It found 6 forms that the first hadn't, and missed 3. With a denser mesh (and a metal one layer thicker) or a wider sheet, the binding per atom of 12 clusters of four against free atoms moved by at most 0.09 eV (2%). Heaped less flat moved by at most 0.11 eV (10% of its mean size), but for one case whose new search missed the lowest heap, by 2.0 eV."], "members": [{"member": "Ag(111)", "r²SCAN+rVV10": 0.45, "RPBE": 0.41, "PBEsol": 0.44}, {"member": "Al(111)", "r²SCAN+rVV10": -0.11, "RPBE": -0.15, "PBEsol": -0.08}, {"member": "Ir(111)", "note": "Its own record lists doubts.", "r²SCAN+rVV10": -0.17, "RPBE": -0.2, "PBEsol": -0.17}, {"member": "Mo(110)", "note": "Its own record lists doubts.", "r²SCAN+rVV10": -0.12, "RPBE": -0.14, "PBEsol": -0.09}, {"member": "Mo(110), with half a layer of O in threefold hollows (2×1)", "note": "Its flat form's atoms differ in height by 1.1 Å, so that form isn't a level layer. Its own record lists doubts.", "r²SCAN+rVV10": -0.15, "RPBE": -0.11, "PBEsol": -0.16}, {"member": "Pt(111)", "note": "Its own record lists doubts.", "r²SCAN+rVV10": -0.46, "RPBE": -0.47, "PBEsol": -0.42}, {"member": "Rh(111)", "note": "Its own record lists doubts.", "PBEsol": -0.06, "r²SCAN+rVV10": -0.05, "RPBE": -0.09}, {"member": "Ru(0001)", "note": "Its own record lists doubts.", "r²SCAN+rVV10": 0.02, "RPBE": -0.01, "PBEsol": 0.04}, {"member": "Ru(0001), with a full layer of H in fcc hollows", "note": "The lone adatom has pushed an H beneath the metal's top layer. So a binding against lone adatoms counts that gain for every one of them, and doesn't say how atoms bind when they meet on the intact surface. Its own record lists doubts.", "r²SCAN+rVV10": -0.33, "RPBE": -0.34, "PBEsol": -0.31}, {"member": "Ru(0001), with a quarter layer of O in hcp hollows (2×2)", "note": "Its own record lists doubts.", "r²SCAN+rVV10": -0.24, "RPBE": -0.33, "PBEsol": -0.23}, {"member": "Si(100)-(2×1), with one H on each dimer atom", "note": "Its flat form's atoms differ in height by 2.1 Å, so that form isn't a level layer. Its own record lists doubts.", "r²SCAN+rVV10": 1.71, "PBEsol": 1.9, "rev-vdW-DF2": 1.94}, {"member": "Si(111), with one CH₃ on each top Si atom", "note": "A cluster on top may be only metastable, and bindings can't be compared between metals here.", "r²SCAN+rVV10": 1.79, "PBEsol": 2.23, "rev-vdW-DF2": 2.04}, {"member": "Si(111), with one H on each top Si atom", "note": "Its own record lists doubts.", "r²SCAN+rVV10": 1.77, "PBEsol": 2.16, "rev-vdW-DF2": 2.01}, {"member": "Ta(110)", "note": "Its own record lists doubts.", "r²SCAN+rVV10": 0.04, "RPBE": 0.01, "PBEsol": 0.07}, {"member": "Ti(0001)", "note": "Its own record lists doubts.", "PBEsol": 0.04, "r²SCAN+rVV10": 0.0, "RPBE": -0.02}, {"member": "W(110)", "note": "Its own record lists doubts.", "r²SCAN+rVV10": -0.08, "RPBE": -0.1, "PBEsol": -0.05}, {"member": "W(110), with half a layer of O in threefold hollows (2×1)", "note": "Its flat form's atoms differ in height by 1.2 Å, so that form isn't a level layer. Its own record lists doubts.", "r²SCAN+rVV10": -0.2, "RPBE": -0.18, "PBEsol": -0.22}, {"member": "a free monolayer of MoS₂, with one top S in 16 missing", "note": "The lone adatom sits in the cell's one vacancy, so a binding against lone adatoms or smaller clusters sets one cluster on one vacancy against parts that each have their own. It's far weaker than the binding of an atom that arrives over the perfect sheet, and a negative value doesn't mean that the atoms repel. Its own record lists doubts.", "r²SCAN+rVV10": -0.61, "PBEsol": -0.69, "rev-vdW-DF2": -0.55}, {"member": "bare CoSi₂(111), ending in a Si–Co–Si trilayer", "note": "Its own record lists doubts.", "r²SCAN+rVV10": -0.45, "RPBE": -0.45}, {"member": "bare GaAs(110)", "note": "Its flat form's atoms differ in height by 1.0 Å, so that form isn't a level layer.", "r²SCAN+rVV10": 0.72, "PBEsol": 0.69, "rev-vdW-DF2": 0.67}, {"member": "bare Ge(100), with buckled dimers (p(2×2))", "note": "In rev-vdW-DF2 its lone adatom is another, from a wider search. Its own record lists doubts.", "r²SCAN+rVV10": 0.5, "PBEsol": 0.48, "rev-vdW-DF2": 0.35}, {"member": "bare InP(110)", "note": "Its own record lists doubts.", "r²SCAN+rVV10": 0.67, "PBEsol": 0.69, "rev-vdW-DF2": 0.66}, {"member": "bare MgO(100)", "note": "Its flat form's atoms differ in height by 0.9 Å, so that form isn't a level layer.", "r²SCAN+rVV10": 1.63, "PBEsol": 1.82, "rev-vdW-DF2": 1.74}, {"member": "bare RuO₂(110)", "note": "Its own record lists doubts.", "PBEsol": 0.47, "r²SCAN+rVV10": 0.44, "RPBE": 0.51}, {"member": "bare Si(100), with buckled dimers (p(2×2))", "note": "In PBEsol its lone adatom is another, from a wider search. Its own record lists doubts.", "r²SCAN+rVV10": 0.46, "PBEsol": 0.45, "rev-vdW-DF2": 0.59}, {"member": "bare TaC(100)", "r²SCAN+rVV10": -0.18, "RPBE": -0.07, "PBEsol": -0.14}, {"member": "bare TiC(100)", "note": "Its own record lists doubts.", "r²SCAN+rVV10": 0.55, "RPBE": 0.54, "PBEsol": 0.55}, {"member": "bare ZrN(100)", "note": "Its flat form's atoms differ in height by 0.9 Å, so that form isn't a level layer. Its own record lists doubts.", "r²SCAN+rVV10": -0.04, "RPBE": 0.13, "PBEsol": 0.0}, {"member": "bare cubic TaN(100), distorted", "note": "In RPBE its lone adatom is another, from a wider search. Its own record lists doubts.", "PBEsol": 0.3, "r²SCAN+rVV10": 0.34, "RPBE": 0.37}, {"member": "bare monoclinic HfO₂(-111)", "note": "In PBEsol its lone adatom is another, from a wider search.", "r²SCAN+rVV10": 1.21, "PBEsol": 1.37, "rev-vdW-DF2": 1.32}, {"member": "bare rutile TiO₂(110)", "r²SCAN+rVV10": 1.32, "PBEsol": 1.56, "rev-vdW-DF2": 1.42}, {"member": "bare tetragonal W₂N(001), of the β-Mo₂N type", "note": "Its own record lists doubts.", "PBEsol": -0.49, "r²SCAN+rVV10": -0.51, "RPBE": -0.49}, {"member": "bare α-Al₂O₃(0001)", "note": "Its flat form's atoms differ in height by 1.1 Å, so that form isn't a level layer.", "r²SCAN+rVV10": 1.31, "PBEsol": 1.51, "rev-vdW-DF2": 1.33}, {"member": "bare β-Mo₂N(001)", "note": "Its own record lists doubts.", "PBEsol": -0.37, "r²SCAN+rVV10": -0.41, "RPBE": -0.38}, {"member": "bare β-Si₃N₄(0001)", "r²SCAN+rVV10": 0.65, "PBEsol": 0.68, "rev-vdW-DF2": 0.62}, {"member": "graphene", "note": "Its own record lists doubts.", "r²SCAN+rVV10": 1.78, "PBEsol": 2.24, "rev-vdW-DF2": 2.03}, {"member": "hydroxylated monoclinic HfO₂(-111), with 2.3 terminal OH and 2.3 bridging OH per nm²", "note": "Its flat form's atoms differ in height by 0.9 Å, so that form isn't a level layer.", "r²SCAN+rVV10": 1.41, "PBEsol": 1.66, "rev-vdW-DF2": 1.51}, {"member": "hydroxylated α-Al₂O₃(0001), with 15.3 bridging OH per nm²", "note": "Its flat form's atoms differ in height by 0.8 Å, so that form isn't a level layer.", "r²SCAN+rVV10": 1.72, "PBEsol": 1.89, "rev-vdW-DF2": 1.74}, {"member": "monolayer 1T-PtSe₂", "note": "Its own record lists doubts.", "r²SCAN+rVV10": 1.47, "PBEsol": 1.59, "rev-vdW-DF2": 1.52}, {"member": "monolayer 1T-SnS₂", "note": "Its own record lists doubts.", "r²SCAN+rVV10": 1.27, "PBEsol": 0.86}, {"member": "monolayer MoSe₂", "note": "Its own record lists doubts.", "r²SCAN+rVV10": 1.7, "PBEsol": 2.02, "rev-vdW-DF2": 1.89}, {"member": "monolayer MoS₂", "note": "Its own record lists doubts.", "r²SCAN+rVV10": 1.68, "PBEsol": 2.02, "rev-vdW-DF2": 1.88}, {"member": "monolayer MoTe₂", "note": "Its own record lists doubts.", "r²SCAN+rVV10": 1.66, "PBEsol": 1.93, "rev-vdW-DF2": 1.84}, {"member": "monolayer WSe₂", "note": "Its own record lists doubts.", "r²SCAN+rVV10": 1.72, "PBEsol": 2.09, "rev-vdW-DF2": 1.94}, {"member": "monolayer WS₂", "note": "Its own record lists doubts.", "r²SCAN+rVV10": 1.73, "PBEsol": 2.11, "rev-vdW-DF2": 1.95}, {"member": "monolayer h-BN", "note": "Its own record lists doubts.", "r²SCAN+rVV10": 1.78, "PBEsol": 2.23, "rev-vdW-DF2": 2.03}, {"member": "β-Si₃N₄(10-10) with 4.5 NH₂ and 4.5 NH per nm²", "r²SCAN+rVV10": 1.69, "PBEsol": 2.17, "rev-vdW-DF2": 1.93}], "agreement": {"margin": 0.04, "PBEsol against r²SCAN+rVV10": {"on_each_member's_sign": {"agree": 42, "disagree": 0, "too_close_to_tell": 4}, "on_each_pair's_order": {"agree": 966, "disagree": 2, "too_close_to_tell": 67}, "mean_difference": 0.114, "mean_absolute_difference_as_percent_of_the_mean_size": 16.8, "mean_absolute_difference_in_changes_between_members_as_percent_of_their_mean_size": 20.0}, "rev-vdW-DF2 against r²SCAN+rVV10": {"on_each_member's_sign": {"agree": 24, "disagree": 0}, "on_each_pair's_order": {"agree": 236, "disagree": 1, "too_close_to_tell": 39}, "mean_difference": 0.122, "mean_absolute_difference_as_percent_of_the_mean_size": 10.4, "mean_absolute_difference_in_changes_between_members_as_percent_of_their_mean_size": 21.2}, "RPBE against r²SCAN+rVV10": {"on_each_member's_sign": {"agree": 18, "disagree": 0, "too_close_to_tell": 4}, "on_each_pair's_order": {"agree": 194, "disagree": 4, "too_close_to_tell": 33}, "mean_difference": 0.00455, "mean_absolute_difference_as_percent_of_the_mean_size": 16.5, "mean_absolute_difference_in_changes_between_members_as_percent_of_their_mean_size": 17.7}}}]}